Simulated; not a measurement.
{"series": "Adsorption of the compounds MH4 on bare α-quartz SiO₂(0001), closed by siloxane bridges", "what_changes": "the central atom M", "about": "These values are gathered from the members' own records, and the series may have further members that aren't given here. A pair of members is compared in the methods that have both. The methods disagree on it if two put it in opposite orders, each by more than any stated margin, and it's otherwise too close to tell if one is within that margin. Signs are counted likewise. A percentage is null where the mean size is within the margin. Agreement between methods doesn't show that they're right.", "quantities": [{"quantity": "adsorption energy, in eV", "methods_and_checks": ["Plane-wave PAW DFT, with one adsorbate in a periodic slab's cell. A learned potential proposed the poses, r²SCAN+rVV10 relaxed the best, and the other functionals took its lowest structure, which they relaxed again on metals and left as it was elsewhere, so another form may be lower in them. Each value is for the lowest structure found in which the adsorbate stays whole, counted from the clean slab and the free adsorbate, and is negative for binding. A member that reacted in every start, or in effect in its lowest structure, is missing. Reactions weren't searched for and no barrier was calculated, so a member with no remark on a lower product may be only metastable too. Members can also differ in their cell, as each one's coverage shows, and unlike surfaces in their slab's thickness and in how fully they're ended."], "members": [{"member": "CH4", "note": "0.7 per nm²; no bond to the surface; its class is unchecked against measurements", "r²SCAN+rVV10": -0.12, "rev-vdW-DF2": -0.12, "RPBE-D3": -0.15, "HSE06-D3": -0.15, "ωB97M-V": -0.13}, {"member": "SiH4", "note": "0.7 per nm²; no bond to the surface; its class is unchecked against measurements", "r²SCAN+rVV10": -0.17, "rev-vdW-DF2": -0.17, "RPBE-D3": -0.19, "HSE06-D3": -0.24, "ωB97M-V": -0.2}, {"member": "GeH4", "note": "0.7 per nm²; no bond to the surface; its class is unchecked against measurements", "r²SCAN+rVV10": -0.17, "rev-vdW-DF2": -0.17, "RPBE-D3": -0.2, "HSE06-D3": -0.25, "ωB97M-V": -0.2}], "agreement": {"margin": 0.05, "all methods": {"on_each_member's_sign": {"agree": 3, "disagree": 0}, "on_each_pair's_order": {"agree": 0, "disagree": 0, "too_close_to_tell": 3}}, "rev-vdW-DF2 against r²SCAN+rVV10": {"on_each_member's_sign": {"agree": 3, "disagree": 0}, "on_each_pair's_order": {"agree": 0, "disagree": 0, "too_close_to_tell": 3}, "mean_difference": 0.0, "mean_absolute_difference_as_percent_of_the_mean_size": 0.0, "mean_absolute_difference_in_changes_between_members_as_percent_of_their_mean_size": null}, "RPBE-D3 against r²SCAN+rVV10": {"on_each_member's_sign": {"agree": 3, "disagree": 0}, "on_each_pair's_order": {"agree": 0, "disagree": 0, "too_close_to_tell": 3}, "mean_difference": -0.0267, "mean_absolute_difference_as_percent_of_the_mean_size": 17.4, "mean_absolute_difference_in_changes_between_members_as_percent_of_their_mean_size": null}, "HSE06-D3 against r²SCAN+rVV10": {"on_each_member's_sign": {"agree": 3, "disagree": 0}, "on_each_pair's_order": {"agree": 0, "disagree": 0, "too_close_to_tell": 3}, "mean_difference": -0.06, "mean_absolute_difference_as_percent_of_the_mean_size": 39.1, "mean_absolute_difference_in_changes_between_members_as_percent_of_their_mean_size": null}, "ωB97M-V against r²SCAN+rVV10": {"on_each_member's_sign": {"agree": 3, "disagree": 0}, "on_each_pair's_order": {"agree": 0, "disagree": 0, "too_close_to_tell": 3}, "mean_difference": -0.0233, "mean_absolute_difference_as_percent_of_the_mean_size": 15.2, "mean_absolute_difference_in_changes_between_members_as_percent_of_their_mean_size": null}}}]}